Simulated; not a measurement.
{"formula": "Ni3AuP8", "space_group": "R-3", "property": "Bader charges", "method": {"name": "r²SCAN, with Bader's analysis of the density", "program": "our DFT code", "known_error": "In our tests on over 100 crystals, our DFT code's and VASP's mean charges of an element differed by 0.01 e in the median, and by about 0.3 e at most, in perchlorates, where our DFT code's match a calculation with all the electrons."}, "notes": ["Sites are numbered by element in the order of the structure's list, and are given only where an element's atoms differ by 0.05 e or more.", "A Bader charge is not an oxidation state: in a salt it's usually smaller, and in an alloy it also counts how the atoms share the space.", "Our own script averages the atoms' charges, and gives any maximum of the density on a bond between two like atoms of a non-metal or metalloid to those atoms.", "Electrons between the atoms, as in an electride, count as an atom's unless the density has a maximum there.", "The values leave out spin–orbit coupling."], "values": {"mean_charges_e": {"Ni": 0.21, "Au": -0.16, "P": -0.06}, "charges_of_unlike_sites_e": {"P1": -0.12, "P2": -0.04}, "mean_basin_volumes_Å3": {"Ni": 10.5, "Au": 17.5, "P": 15.4}}, "structure": {"cell": {"a": 7.874, "c": 9.614}, "sites": [["Ni", "9d", 0.5, 0, 0.5], ["Au", "3b", 0, 0, 0.5], ["P", "6c", 0, 0, 0.1155], ["P", "18f", 0.0131, 0.2703, 0.3649]], "relaxed_in": "r²SCAN", "starting_structure": "a guess, made by putting other elements into a structure that a learned potential had relaxed, and scaling its cell"}, "ground_state": {"method": "r²SCAN", "program": "our DFT code", "energy_above_hull_meV_per_atom": 52, "magnetic_order": "none"}, "run_times": {"this_property": ["Our DFT code, r²SCAN single point with Bader charges (12 atoms, 500 k-points): 14 s on 16 vCPUs (AMD EPYC)."]}}